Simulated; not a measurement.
{"material": "P4/mmm NbIr(101) on P4₂/mnm GeO₂(110)", "family": "metals on semiconductors and insulators", "design": {"substrate": "GeO2", "film": "NbIr", "fit": 1}, "method": "One abrupt interface between two stoichiometric slabs in vacuum, at 0 K, with the film strained to the substrate. Indices are on the axes of each space group's standard setting. Each crystal was relaxed beforehand in r²SCAN+rVV10 in VASP. The learned potential PET-MAD ranked its faces and endings, and with D3 chose the arrangement, and but for magnetic metals and some other magnets set the film's thinning and inner displacements and each slab's far face, which DFT holds as they are. r²SCAN+rVV10 in our DFT code (PAW, 480 eV, dipole correction) relaxed up to 6 Å on each side of the interface, and the same atoms of each slab alone, for up to three pairs of endings. The values are those of the pair with the highest work of separation less the cost of its two cuts, which is the potential's less what the bare slabs gain in DFT. Band edges are those of the unstrained bulk crystals in HSE06, plus any spin–orbit shift from r²SCAN in VASP, lined up by the atoms' potentials in each slab's middle, and followed to the interface along any field there.", "check_against_measurements": {"summary": "The barriers were compared with published measurements on 249 pairs, whatever face was measured and with a pair's two barriers related by its measured gap, and were 0.45 eV off for electrons and 0.53 for holes (root mean square), with the largest misses on wide gaps. Their differences between two substrates under one metal beat predicting none, though for electrons only narrowly without the gaps of over 5 eV, but those between two metals on one substrate didn't: they were 0.44 eV off against 0.38, though 70% of those measured at 0.2 eV or more had the right sign. The works were compared with those of 62 pairs, mostly from liquid drops on ceramics or glass and then raised by 28% (the median by which the solid metals' calculated surface energies exceed their liquids' measured surface tensions), and were 0.76 J/m² too high on average, most of all on nitrides, SiC and diamond, and their differences were worse than predicting none (1.04 against 0.54 J/m²). The dipole is unchecked. Where two metals' barriers were calculated to differ by 0.65 eV or more, the measured difference was typically a third of that, so a ranking of metals is the calculation's, and may not hold in real contacts. The 25 electron barriers that were calculated at 0.6 eV or less, with 1.5 eV or more for holes, were 0.5 eV too low on average. About a fifth of the library was added after this comparison: most of its magnets, ordered alloys and semimetals, every crystal of over 24 atoms, and those with Pr, Nd or a noble gas. Eleven electron barriers with those metals, seven of them Cr's, were then 0.77 eV off, or 0.43 without Cr on BN, which was 2.2 eV too low. Three more were stopped unfinished.", "properties": {"electron barrier": {"bar": "missed, with an error in a change of substrate of 0.63 eV, against a bar of 0.40 and 1.31 for predicting no change", "least_change_taken_as_resolved": "0.65 eV"}, "hole barrier": {"bar": "missed, with an error in a change of substrate of 0.80 eV, against a bar of 0.40 and 1.71 for predicting no change", "least_change_taken_as_resolved": "0.8 eV"}}, "failed": {"a barrier's change between two metals on one substrate": "an error of 0.44 eV, against a bar of 0.40 and 0.38 for predicting no change", "work of separation": "an error in a change of 1.04 J/m², against a bar of 0.45 and 0.54 for predicting no change"}}, "known_limit": "Against measurements of liquid metals on crystals with a gap, this method's works of separation did worse than predicting no change. They are those of ideal, clean faces, and can be many times the measured ones, above all on diamond, SiC and nitrides.", "warnings": ["Nothing tests how far the two crystals would react in time, or whether this interface could be grown. Other faces, endings or oxygen contents can give very different values."], "caution": "Some of these results are doubtful; see the notes after them.", "substrate": {"formula": "GeO2", "space_group": "P4_2/mnm", "lattice_lengths_A": [4.4, 4.4, 2.875], "face": "(110)", "cells_in_the_ending": 1, "outer_planes_before_relaxing": "O, Ge₂O₂ at 1.2 Å, O at 2.4 Å", "on_the_relaxed_bare_face": "each element's outermost atom lies at a depth of 0.0 Å for O and 1.1 Å for Ge", "hse06_gap_eV": 3.75, "r2scan_rvv10_gap_without_spin_orbit_coupling_eV": 2.51, "spin_orbit_coupling_included": true, "bare_ionisation_energy_eV": 9.38, "bare_electron_affinity_eV": 5.63}, "film": {"formula": "NbIr", "space_group": "P4/mmm", "lattice_lengths_A": [2.853, 2.853, 3.857], "face": "(101)", "cells_in_the_ending": 1, "outer_planes_before_relaxing": "NbIr, NbIr at 2.3 Å", "on_the_relaxed_bare_face": "each element's outermost atom lies at a depth of 0.0 Å for Nb and 0.3 Å for Ir", "note": "The lattice lengths are the unstrained crystal's, and the bare levels the strained film's.", "bare_work_function_eV": 4.3}, "fit": "4 cells of NbIr(101) on 3 of GeO₂(110), with [010] along [001], in 53.7 Å² and 156 atoms; the film is strained by +0.8% and −2.7% in the plane and +1.1% along its normal", "values": {"electron_barrier_eV": 0.2, "hole_barrier_eV": 3.55, "work_of_separation_J_per_m2": 1.95, "shortest_distance_across_A": 2.15, "interface_dipole_eV": -1.53}, "standard_errors": {"electron_barrier_eV": 0.2, "hole_barrier_eV": 0.2, "interface_dipole_eV": 0.2}, "definitions": {"electron_barrier_eV": "The substrate's conduction edge less the Fermi level.", "hole_barrier_eV": "The Fermi level less the substrate's valence edge.", "work_of_separation_J_per_m2": "The energy to part the interface into two relaxed slabs, with the film still strained.", "shortest_distance_across_A": "The shortest distance between an atom of the substrate and one of the film.", "interface_dipole_eV": "How far joining raises the film's levels against the substrate's, from where a common vacuum level puts them.", "standard_errors": "Rough allowances for tied endings, a field in a slab, charge in r²SCAN's bands or a semimetal's gap on the k-mesh. They aren't statistical, and leave out the method's own error."}, "search": ["the learned potential PET-MAD, with D3's dispersion, relaxed 32 placings, and has a work of separation of 1.97 J/m² for this one", "GeO₂ ends, before relaxing and in one cell of its face, in O, Ge₂O₂ at 1.2 Å, O at 2.4 Å", "NbIr ends, before relaxing and in one cell of its face, in NbIr, NbIr at 2.3 Å", "NbIr's (101) is (111) on the fcc-like axes that are often used for it"], "other_endings": [], "bonding": "shortest distance across 2.15 Å (Ir–O, the film's atom first); contacts within 1.17 times their covalent radii and 0.7 Å of both atoms' shortest: Ir–O 3.7 per nm² at 2.15–2.17 Å, Nb–O 16.8 per nm² at 2.23–2.56 Å, Ir–Ge 3.7 per nm² at 2.52–2.59 Å, Nb–Ge 5.6 per nm² at 2.75–2.96 Å", "structure": {"cell_A": [[2.875, 0.0, 0.0], [0.0, 18.666, 0.0], [0.0, 0.0, 44.8]], "symbols": "O Ge Ge O O O O Ge Ge O O O O Ge Ge O O O O Ge Ge O O O O Ge Ge O O O O Ge Ge O O O O Ge Ge O O O O Ge Ge O O O O Ge Ge O O O O Ge Ge O O O O Ge Ge O O O O Ge Ge O O O O Ge Ge O O O O Ge Ge O O O O Ge Ge O O O O Ge Ge O O O O Ge Ge O O O O Ge Ge O O O Nb Ir Nb Ir Nb Ir Nb Ir Nb Ir Nb Ir Nb Ir Nb Ir Nb Ir Nb Ir Nb Ir Nb Ir Nb Ir Nb Ir Nb Ir Nb Ir Nb Ir Nb Ir Nb Ir Nb Ir Nb Ir Nb Ir Nb Ir Nb Ir", "substrate_atoms": 108, "positions_from_the_learned_potential_A": [[2.87, 0.0, 6.78], [2.87, 3.11, 8.16], [1.44, 18.66, 7.85], [1.44, 1.96, 7.88], [1.44, 4.26, 7.87], [0.0, 18.66, 9.22], [2.87, 3.11, 9.96], [2.87, 18.66, 11.09], [1.44, 3.11, 11.2], [1.44, 5.0, 11.15], [1.44, 1.22, 11.15], [0.0, 3.11, 12.36], [0.0, 0.0, 13.05], [0.0, 3.11, 14.26], [1.44, 0.0, 14.26], [1.44, 1.9, 14.26], [1.44, 4.32, 14.26], [0.0, 0.0, 15.47], [0.0, 3.11, 16.16], [0.0, 0.0, 17.37], [1.44, 3.11, 17.37], [1.44, 5.01, 17.37], [1.44, 1.21, 17.37], [0.0, 3.11, 18.58], [0.0, 0.0, 19.27], [2.87, 3.11, 20.39], [1.44, 0.01, 20.5], [1.44, 1.9, 20.47], [1.44, 4.32, 20.47], [0.0, 18.6, 21.75], [2.88, 3.12, 22.26], [0.0, 0.13, 23.71], [1.44, 3.09, 23.37], [1.44, 4.91, 23.48], [1.44, 1.28, 23.38], [0.0, 3.01, 24.72], [2.87, 6.22, 6.78], [2.87, 9.33, 8.16], [1.44, 6.22, 7.85], [1.44, 8.18, 7.88], [1.44, 10.48, 7.87], [0.0, 6.22, 9.22], [2.87, 9.33, 9.96], [2.87, 6.22, 11.09], [1.44, 9.33, 11.2], [1.44, 11.22, 11.15], [1.44, 7.44, 11.15], [0.0, 9.33, 12.36], [0.0, 6.22, 13.05], [0.0, 9.33, 14.26], [1.44, 6.22, 14.26], [1.44, 8.12, 14.26], [1.44, 10.54, 14.26], [0.0, 6.22, 15.47], [0.0, 9.33, 16.16], [0.0, 6.22, 17.37], [1.44, 9.33, 17.37], [1.44, 11.23, 17.37], [1.44, 7.43, 17.37], [0.0, 9.33, 18.58], [0.0, 6.22, 19.27], [2.87, 9.32, 20.39], [1.44, 6.22, 20.52], [1.44, 8.13, 20.45], [1.44, 10.55, 20.52], [0.0, 6.27, 21.78], [0.0, 9.2, 22.29], [0.0, 6.07, 23.81], [1.44, 9.28, 23.39], [1.44, 11.1, 23.44], [1.44, 7.45, 23.82], [2.87, 9.28, 24.79], [2.87, 12.45, 6.78], [2.87, 15.55, 8.16], [1.44, 12.44, 7.85], [1.44, 14.4, 7.88], [1.44, 16.7, 7.87], [0.0, 12.44, 9.22], [2.87, 15.56, 9.96], [2.87, 12.44, 11.09], [1.44, 15.55, 11.2], [1.44, 17.44, 11.15], [1.44, 13.67, 11.15], [0.0, 15.55, 12.36], [0.0, 12.44, 13.05], [0.0, 15.55, 14.26], [1.44, 12.44, 14.26], [1.44, 14.34, 14.26], [1.44, 16.76, 14.26], [0.0, 12.44, 15.47], [0.0, 15.55, 16.16], [0.0, 12.44, 17.37], [1.44, 15.55, 17.37], [1.44, 17.46, 17.37], [1.44, 13.65, 17.37], [0.0, 15.55, 18.58], [0.0, 12.44, 19.27], [2.87, 15.56, 20.42], [1.44, 12.45, 20.47], [1.44, 14.35, 20.52], [1.44, 16.75, 20.5], [0.0, 12.5, 21.74], [2.87, 15.59, 22.4], [0.0, 12.36, 23.62], [1.44, 15.6, 23.53], [1.44, 17.5, 23.78], [1.44, 13.75, 23.81], [0.0, 15.81, 24.9], [1.43, 17.22, 38.02], [0.0, 14.88, 37.8], [1.43, 14.9, 35.53], [2.87, 17.2, 35.8], [1.44, 13.28, 33.3], [2.87, 15.62, 33.3], [1.44, 16.3, 30.98], [2.87, 13.97, 30.98], [1.43, 14.6, 28.85], [2.87, 16.93, 28.55], [1.44, 17.25, 26.17], [2.87, 14.71, 26.72], [1.43, 12.55, 38.02], [0.0, 10.22, 37.8], [1.43, 10.23, 35.53], [2.87, 12.54, 35.8], [1.44, 8.62, 33.3], [2.87, 10.95, 33.3], [1.44, 11.63, 30.98], [2.87, 9.3, 30.98], [1.43, 10.01, 28.81], [2.87, 12.35, 28.47], [1.44, 12.61, 25.95], [2.87, 10.38, 26.63], [1.43, 7.89, 38.02], [0.0, 5.55, 37.8], [1.43, 5.56, 35.53], [2.87, 7.87, 35.8], [1.44, 3.95, 33.3], [2.87, 6.28, 33.3], [1.44, 6.97, 30.98], [2.87, 4.63, 30.98], [1.43, 5.32, 28.71], [2.87, 7.74, 28.48], [1.44, 8.03, 26.07], [2.87, 5.85, 26.4], [1.43, 3.22, 38.02], [0.0, 0.88, 37.8], [1.43, 0.9, 35.53], [2.87, 3.2, 35.8], [1.44, 17.95, 33.3], [2.87, 1.62, 33.3], [1.44, 2.3, 30.98], [2.87, 18.63, 30.98], [1.43, 0.54, 28.58], [2.87, 2.9, 28.57], [1.44, 3.57, 26.35], [2.87, 0.95, 26.3]], "relaxed_positions_A": [[2.87, 0.0, 6.78], [2.87, 3.11, 8.16], [1.44, 18.66, 7.85], [1.44, 1.96, 7.88], [1.44, 4.26, 7.87], [0.0, 18.66, 9.22], [2.87, 3.11, 9.96], [2.87, 18.66, 11.09], [1.44, 3.11, 11.2], [1.44, 5.0, 11.15], [1.44, 1.22, 11.15], [0.0, 3.11, 12.36], [0.0, 0.0, 13.05], [0.0, 3.11, 14.26], [1.44, 0.0, 14.26], [1.44, 1.9, 14.26], [1.44, 4.32, 14.26], [0.0, 0.0, 15.47], [0.0, 3.11, 16.16], [0.0, 0.0, 17.37], [1.44, 3.11, 17.37], [1.44, 5.01, 17.37], [1.44, 1.21, 17.37], [0.0, 3.11, 18.58], [0.0, 0.0, 19.27], [2.88, 3.12, 20.41], [1.44, 0.01, 20.52], [1.44, 1.9, 20.46], [1.44, 4.31, 20.45], [-0.0, 18.61, 21.72], [2.88, 3.11, 22.27], [-0.0, 0.13, 23.78], [1.44, 3.08, 23.38], [1.44, 4.9, 23.49], [1.44, 1.27, 23.37], [-0.0, 2.99, 24.75], [2.87, 6.22, 6.78], [2.87, 9.33, 8.16], [1.44, 6.22, 7.85], [1.44, 8.18, 7.88], [1.44, 10.48, 7.87], [0.0, 6.22, 9.22], [2.87, 9.33, 9.96], [2.87, 6.22, 11.09], [1.44, 9.33, 11.2], [1.44, 11.22, 11.15], [1.44, 7.44, 11.15], [0.0, 9.33, 12.36], [0.0, 6.22, 13.05], [0.0, 9.33, 14.26], [1.44, 6.22, 14.26], [1.44, 8.12, 14.26], [1.44, 10.54, 14.26], [0.0, 6.22, 15.47], [0.0, 9.33, 16.16], [0.0, 6.22, 17.37], [1.44, 9.33, 17.37], [1.44, 11.23, 17.37], [1.44, 7.43, 17.37], [0.0, 9.33, 18.58], [0.0, 6.22, 19.27], [2.88, 9.31, 20.42], [1.44, 6.21, 20.55], [1.44, 8.14, 20.44], [1.44, 10.55, 20.52], [0.0, 6.26, 21.74], [0.0, 9.21, 22.32], [0.0, 6.04, 23.99], [1.44, 9.26, 23.44], [1.44, 11.1, 23.5], [1.44, 7.41, 23.84], [2.88, 9.25, 24.82], [2.87, 12.45, 6.78], [2.87, 15.55, 8.16], [1.44, 12.44, 7.85], [1.44, 14.4, 7.88], [1.44, 16.7, 7.87], [0.0, 12.44, 9.22], [2.87, 15.56, 9.96], [2.87, 12.44, 11.09], [1.44, 15.55, 11.2], [1.44, 17.44, 11.15], [1.44, 13.67, 11.15], [0.0, 15.55, 12.36], [0.0, 12.44, 13.05], [0.0, 15.55, 14.26], [1.44, 12.44, 14.26], [1.44, 14.34, 14.26], [1.44, 16.76, 14.26], [0.0, 12.44, 15.47], [0.0, 15.55, 16.16], [0.0, 12.44, 17.37], [1.44, 15.55, 17.37], [1.44, 17.46, 17.37], [1.44, 13.65, 17.37], [0.0, 15.55, 18.58], [0.0, 12.44, 19.27], [2.88, 15.57, 20.45], [1.44, 12.45, 20.49], [1.44, 14.35, 20.51], [1.44, 16.75, 20.47], [-0.0, 12.48, 21.73], [2.88, 15.63, 22.4], [0.0, 12.4, 23.63], [1.44, 15.63, 23.55], [1.44, 17.5, 23.77], [1.44, 13.79, 23.73], [0.0, 15.82, 24.94], [1.44, 17.22, 38.06], [0.0, 14.88, 37.83], [1.43, 14.89, 35.56], [2.87, 17.2, 35.83], [1.44, 13.28, 33.34], [2.88, 15.61, 33.34], [1.44, 16.29, 31.02], [2.88, 13.96, 31.02], [1.44, 14.6, 28.87], [2.88, 16.92, 28.59], [1.44, 17.22, 26.26], [2.88, 14.62, 26.72], [1.44, 12.55, 38.06], [0.0, 10.21, 37.83], [1.43, 10.23, 35.56], [2.87, 12.53, 35.83], [1.44, 8.61, 33.34], [2.88, 10.94, 33.34], [1.44, 11.63, 31.02], [2.88, 9.29, 31.02], [1.44, 10.02, 28.86], [2.88, 12.35, 28.52], [1.44, 12.53, 25.97], [2.88, 10.38, 26.67], [1.44, 7.88, 38.06], [0.0, 5.54, 37.83], [1.43, 5.56, 35.56], [2.87, 7.86, 35.83], [1.44, 3.94, 33.34], [2.88, 6.28, 33.34], [1.44, 6.96, 31.02], [2.88, 4.63, 31.02], [1.44, 5.35, 28.78], [2.88, 7.72, 28.52], [1.44, 8.05, 26.15], [2.88, 5.83, 26.49], [1.44, 3.22, 38.06], [0.0, 0.88, 37.83], [1.43, 0.89, 35.56], [2.87, 3.2, 35.83], [1.44, 17.94, 33.34], [2.88, 1.61, 33.34], [1.44, 2.29, 31.02], [2.88, 18.63, 31.02], [1.44, 0.58, 28.64], [2.88, 2.9, 28.56], [1.44, 3.52, 26.37], [2.88, 0.89, 26.26]], "largest_force_eV_per_A": 0.103}, "notes_on_the_results": {"warnings": ["The Fermi level has reached r²SCAN's own conduction band, whose carriers hold it back, so the barriers are less sure. The edges are read just behind the relaxed atoms."]}, "run_times": ["structure search with the learned potential PET-MAD and D3 (156 atoms): 433 s on 16 vCPUs (Intel Xeon).", "r²SCAN+rVV10 potentials and edges of a bulk crystal in our DFT code (6 atoms): 4 s on 16 vCPUs (AMD EPYC).", "HSE06 band edges of a bulk crystal in our DFT code (6 atoms): 5 s on 16 vCPUs (AMD EPYC).", "r²SCAN+rVV10 relaxation of a slab in our DFT code, 3 runs (48 to 156 atoms): 100 to 1,696 s each on 16 vCPUs (AMD EPYC, Intel Xeon).", "r²SCAN+rVV10 single point of a slab in our DFT code (156 atoms): 173 s on 60 vCPUs (AMD EPYC).", "r²SCAN+rVV10 single point of a slab in our DFT code, 2 runs (48 to 108 atoms): 51 to 99 s each on 16 vCPUs (AMD EPYC)."]}